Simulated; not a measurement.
{"material": "Pnma NiSi(001) on Pca2₁ ZrO₂(100)", "family": "metals on semiconductors and insulators", "design": {"substrate": "ZrO2 Pca2_1", "film": "NiSi", "fit": 1}, "method": "One abrupt interface between two stoichiometric slabs in vacuum, at 0 K, with the film strained to the substrate. Indices are on the axes of each space group's standard setting. Each crystal was relaxed beforehand in r²SCAN+rVV10 in VASP. The learned potential PET-MAD ranked its faces and endings, and with D3 chose the arrangement, and but for magnetic metals and some other magnets set the film's thinning and inner displacements and each slab's far face, which DFT holds as they are. r²SCAN+rVV10 in our DFT code (PAW, 480 eV, dipole correction) relaxed up to 6 Å on each side of the interface, and the same atoms of each slab alone, for up to three pairs of endings. The values are those of the pair with the highest work of separation less the cost of its two cuts, which is the potential's less what the bare slabs gain in DFT. Band edges are those of the unstrained bulk crystals in HSE06, plus any spin–orbit shift from r²SCAN in VASP, lined up by the atoms' potentials in each slab's middle, and followed to the interface along any field there.", "check_against_measurements": {"summary": "The barriers were compared with published measurements on 249 pairs, whatever face was measured and with a pair's two barriers related by its measured gap, and were 0.45 eV off for electrons and 0.53 for holes (root mean square), with the largest misses on wide gaps. Their differences between two substrates under one metal beat predicting none, though for electrons only narrowly without the gaps of over 5 eV, but those between two metals on one substrate didn't: they were 0.44 eV off against 0.38, though 70% of those measured at 0.2 eV or more had the right sign. The works were compared with those of 62 pairs, mostly from liquid drops on ceramics or glass and then raised by 28% (the median by which the solid metals' calculated surface energies exceed their liquids' measured surface tensions), and were 0.76 J/m² too high on average, most of all on nitrides, SiC and diamond, and their differences were worse than predicting none (1.04 against 0.54 J/m²). The dipole is unchecked. Where two metals' barriers were calculated to differ by 0.65 eV or more, the measured difference was typically a third of that, so a ranking of metals is the calculation's, and may not hold in real contacts. The 25 electron barriers that were calculated at 0.6 eV or less, with 1.5 eV or more for holes, were 0.5 eV too low on average. About a fifth of the library was added after this comparison: most of its magnets, ordered alloys and semimetals, every crystal of over 24 atoms, and those with Pr, Nd or a noble gas. Eleven electron barriers with those metals, seven of them Cr's, were then 0.77 eV off, or 0.43 without Cr on BN, which was 2.2 eV too low. Three more were stopped unfinished.", "properties": {"electron barrier": {"bar": "missed, with an error in a change of substrate of 0.63 eV, against a bar of 0.40 and 1.31 for predicting no change", "least_change_taken_as_resolved": "0.65 eV"}, "hole barrier": {"bar": "missed, with an error in a change of substrate of 0.80 eV, against a bar of 0.40 and 1.71 for predicting no change", "least_change_taken_as_resolved": "0.8 eV"}}, "failed": {"a barrier's change between two metals on one substrate": "an error of 0.44 eV, against a bar of 0.40 and 0.38 for predicting no change", "work of separation": "an error in a change of 1.04 J/m², against a bar of 0.45 and 0.54 for predicting no change"}}, "known_limit": "Against measurements of liquid metals on crystals with a gap, this method's works of separation did worse than predicting no change. They are those of ideal, clean faces, and can be many times the measured ones, above all on diamond, SiC and nitrides.", "warnings": ["Nothing tests how far the two crystals would react in time, or whether this interface could be grown. Other faces, endings or oxygen contents can give very different values."], "caution": "Some of these results are doubtful; see the notes after them.", "substrate": {"formula": "ZrO2", "space_group": "Pca2_1", "lattice_lengths_A": [5.272, 5.064, 5.085], "face": "(100)", "cells_in_the_ending": 1, "outer_planes_before_relaxing": "O, O at 0.5 Å, Zr at 1.1 Å, Zr at 1.4 Å (the cut goes through a plane of O₂, and leaves it partly filled, with O)", "on_the_relaxed_bare_face": "each element's outermost atom lies at a depth of 0.0 Å for O and 0.9 Å for Zr", "hse06_gap_eV": 5.5, "r2scan_rvv10_gap_without_spin_orbit_coupling_eV": 4.39, "spin_orbit_coupling_included": true, "bare_ionisation_energy_eV": 8.55, "bare_electron_affinity_eV": 3.05}, "film": {"formula": "NiSi", "space_group": "Pnma", "lattice_lengths_A": [5.109, 3.329, 5.567], "face": "(001)", "cells_in_the_ending": 1, "outer_planes_before_relaxing": "Si, Ni at 0.6 Å, Ni at 1.3 Å, Si at 1.9 Å", "on_the_relaxed_bare_face": "each element's outermost atom lies at a depth of 0.0 Å for Si and 0.6 Å for Ni", "note": "The lattice lengths are the unstrained crystal's, and the bare levels the strained film's.", "bare_work_function_eV": 4.5}, "fit": "3 cells of NiSi(001) on 2 of ZrO₂(100), with [100] along [001], in 51.5 Å² and 144 atoms; the film is strained by +1.4% and −0.5% in the plane and −0.8% along its normal", "values": {"electron_barrier_eV": 1.15, "hole_barrier_eV": 4.35, "work_of_separation_J_per_m2": 1.61, "shortest_distance_across_A": 1.71, "interface_dipole_eV": 0.31}, "standard_errors": {}, "definitions": {"electron_barrier_eV": "The substrate's conduction edge less the Fermi level.", "hole_barrier_eV": "The Fermi level less the substrate's valence edge.", "work_of_separation_J_per_m2": "The energy to part the interface into two relaxed slabs, with the film still strained.", "shortest_distance_across_A": "The shortest distance between an atom of the substrate and one of the film.", "interface_dipole_eV": "How far joining raises the film's levels against the substrate's, from where a common vacuum level puts them."}, "search": ["the learned potential PET-MAD, with D3's dispersion, relaxed 32 placings, and has a work of separation of 1.75 J/m² for this one", "ZrO₂ ends, before relaxing and in one cell of its face, in O, O at 0.5 Å, Zr at 1.1 Å, Zr at 1.4 Å (the cut goes through a plane of O₂, and leaves it partly filled, with O)", "NiSi ends, before relaxing and in one cell of its face, in Si, Ni at 0.6 Å, Ni at 1.3 Å, Si at 1.9 Å"], "other_endings": [], "bonding": "shortest distance across 1.71 Å (Si–O, the film's atom first); contacts within 1.17 times their covalent radii and 0.7 Å of both atoms' shortest: Si–O 3.9 per nm² at 1.71–1.72 Å, Ni–O 3.9 per nm² at 1.98–2.06 Å, Si–Zr 3.9 per nm² at 2.77–2.97 Å, Ni–Zr 3.9 per nm² at 3.18–3.46 Å", "structure": {"cell_A": [[0.0, 5.085, 0.0], [-10.128, 0.0, 0.0], [0.0, 0.0, 44.8]], "symbols": "O O Zr Zr O O O O Zr Zr O O O O Zr Zr O O O O Zr Zr O O O O Zr Zr O O O O Zr Zr O O O O Zr Zr O O O O Zr Zr O O O O Zr Zr O O O O Zr Zr O O O O Zr Zr O O O O Zr Zr O O O O Zr Zr O O O O Zr Zr O O Si Ni Ni Si Si Ni Ni Si Si Ni Ni Si Si Ni Ni Si Si Ni Ni Si Si Ni Ni Si Si Ni Ni Si Si Ni Ni Si Si Ni Ni Si Si Ni Ni Si Si Ni Ni Si Si Ni Ni Si Si Ni Ni Si Si Ni Ni Si Si Ni Ni Si", "substrate_atoms": 84, "positions_from_the_learned_potential_A": [[-10.1, 3.84, 6.54], [-2.56, 1.14, 6.72], [-3.85, 2.55, 7.49], [-1.23, 5.04, 7.65], [-2.32, 3.48, 8.34], [-4.97, 1.27, 8.6], [-4.95, 3.8, 9.14], [-2.3, 0.86, 9.47], [-1.21, 2.54, 10.09], [-3.87, 5.06, 10.37], [-2.86, 3.31, 10.97], [-0.18, 1.26, 11.39], [-0.18, 3.8, 11.71], [-2.89, 0.71, 12.18], [-3.88, 2.55, 12.72], [-1.18, 0.01, 13.04], [-2.17, 3.25, 13.58], [-4.87, 1.27, 14.1], [-4.87, 3.81, 14.29], [-2.17, 0.71, 14.82], [-1.18, 2.55, 15.35], [-3.88, 0.01, 15.68], [-2.89, 3.25, 16.21], [-0.19, 1.27, 16.74], [-0.19, 3.81, 16.92], [-2.89, 0.71, 17.45], [-3.88, 2.55, 17.99], [-1.18, 0.01, 18.31], [-2.17, 3.25, 18.85], [-4.9, 1.27, 19.37], [-4.88, 3.8, 19.59], [-2.19, 0.75, 20.09], [-1.18, 2.54, 20.63], [-3.86, 5.07, 20.89], [-2.81, 3.33, 21.56], [-0.12, 1.29, 21.96], [-0.19, 3.84, 22.33], [-2.83, 0.85, 22.68], [-3.94, 2.42, 23.21], [-1.23, 5.08, 23.6], [-2.81, 3.79, 24.31], [-5.06, 1.21, 24.44], [-5.04, 3.84, 6.54], [-7.62, 1.14, 6.72], [-8.91, 2.55, 7.49], [-6.3, 5.04, 7.65], [-7.39, 3.48, 8.34], [-10.03, 1.27, 8.6], [-10.02, 3.8, 9.14], [-7.36, 0.86, 9.47], [-6.28, 2.54, 10.09], [-8.94, 5.06, 10.37], [-7.92, 3.31, 10.97], [-5.24, 1.26, 11.39], [-5.25, 3.8, 11.71], [-7.95, 0.71, 12.18], [-8.95, 2.55, 12.72], [-6.24, 0.01, 13.04], [-7.24, 3.25, 13.58], [-9.93, 1.27, 14.1], [-9.93, 3.81, 14.29], [-7.24, 0.71, 14.82], [-6.24, 2.55, 15.35], [-8.95, 0.01, 15.68], [-7.95, 3.25, 16.21], [-5.26, 1.27, 16.74], [-5.26, 3.81, 16.92], [-7.95, 0.71, 17.45], [-8.95, 2.55, 17.99], [-6.24, 0.01, 18.31], [-7.24, 3.25, 18.85], [-9.94, 1.26, 19.38], [-9.93, 3.81, 19.64], [-7.28, 0.74, 20.15], [-6.29, 2.57, 20.6], [-8.97, 0.0, 20.96], [-7.89, 3.35, 21.64], [-5.25, 1.25, 21.9], [-5.2, 3.8, 22.24], [-7.99, 0.79, 22.93], [-9.03, 2.54, 23.38], [-6.26, 0.02, 23.43], [-7.05, 3.34, 24.2], [-0.54, 1.63, 24.42], [-3.1, 0.85, 38.26], [-1.42, 4.47, 37.91], [-1.42, 1.88, 37.25], [-3.11, 3.42, 36.81], [-1.42, 0.17, 35.75], [-3.11, 1.75, 35.24], [-3.11, 4.27, 34.57], [-1.42, 2.68, 34.0], [-3.11, 0.86, 33.06], [-1.42, 4.36, 32.5], [-1.42, 1.82, 31.82], [-3.11, 3.41, 31.25], [-1.47, 0.14, 30.3], [-3.14, 1.74, 29.67], [-3.14, 4.3, 29.03], [-1.42, 2.67, 28.5], [-3.08, 0.83, 27.36], [-1.39, 4.38, 27.06], [-1.17, 1.9, 26.34], [-3.04, 3.44, 25.97], [-6.48, 0.85, 38.26], [-4.79, 4.47, 37.91], [-4.79, 1.88, 37.25], [-6.48, 3.42, 36.81], [-4.79, 0.17, 35.75], [-6.48, 1.75, 35.24], [-6.48, 4.27, 34.57], [-4.79, 2.68, 34.0], [-6.48, 0.86, 33.06], [-4.79, 4.36, 32.5], [-4.79, 1.82, 31.82], [-6.48, 3.41, 31.25], [-4.77, 0.14, 30.32], [-6.41, 1.74, 29.72], [-6.43, 4.31, 29.09], [-4.79, 2.71, 28.41], [-6.52, 0.95, 27.47], [-4.95, 4.38, 26.89], [-4.77, 1.92, 26.23], [-6.69, 3.24, 25.87], [-9.86, 0.85, 38.26], [-8.17, 4.47, 37.91], [-8.17, 1.88, 37.25], [-9.86, 3.42, 36.81], [-8.17, 0.17, 35.75], [-9.86, 1.75, 35.24], [-9.86, 4.27, 34.57], [-8.17, 2.68, 34.0], [-9.86, 0.86, 33.06], [-8.17, 4.36, 32.5], [-8.17, 1.82, 31.82], [-9.86, 3.41, 31.25], [-8.14, 0.15, 30.29], [-9.88, 1.71, 29.8], [-9.88, 4.25, 29.14], [-8.16, 2.73, 28.65], [-9.86, 0.79, 27.64], [-8.1, 4.43, 27.16], [-8.39, 1.96, 26.51], [-9.76, 3.74, 25.81]], "relaxed_positions_A": [[-10.1, 3.84, 6.54], [-2.56, 1.14, 6.72], [-3.85, 2.55, 7.49], [-1.23, 5.04, 7.65], [-2.32, 3.48, 8.34], [-4.97, 1.27, 8.6], [-4.95, 3.8, 9.14], [-2.3, 0.86, 9.47], [-1.21, 2.54, 10.09], [-3.87, 5.06, 10.37], [-2.86, 3.31, 10.97], [-0.18, 1.26, 11.39], [-0.18, 3.8, 11.71], [-2.89, 0.71, 12.18], [-3.88, 2.55, 12.72], [-1.18, 0.01, 13.04], [-2.17, 3.25, 13.58], [-4.87, 1.27, 14.1], [-4.87, 3.81, 14.29], [-2.17, 0.71, 14.82], [-1.18, 2.55, 15.35], [-3.88, 0.01, 15.68], [-2.89, 3.25, 16.21], [-0.19, 1.27, 16.74], [-0.19, 3.81, 16.92], [-2.89, 0.71, 17.45], [-3.88, 2.55, 17.99], [-1.18, 0.01, 18.31], [-2.17, 3.25, 18.85], [-4.88, 1.26, 19.33], [-4.88, 3.8, 19.58], [-2.17, 0.73, 20.06], [-1.14, 2.52, 20.65], [-3.84, 5.06, 20.9], [-2.8, 3.3, 21.52], [-0.11, 1.26, 21.95], [-0.19, 3.82, 22.32], [-2.83, 0.79, 22.64], [-3.89, 2.41, 23.18], [-1.22, 5.05, 23.65], [-2.87, 3.81, 24.32], [-5.06, 1.34, 24.42], [-5.04, 3.84, 6.54], [-7.62, 1.14, 6.72], [-8.91, 2.55, 7.49], [-6.3, 5.04, 7.65], [-7.39, 3.48, 8.34], [-10.03, 1.27, 8.6], [-10.02, 3.8, 9.14], [-7.36, 0.86, 9.47], [-6.28, 2.54, 10.09], [-8.94, 5.06, 10.37], [-7.92, 3.31, 10.97], [-5.24, 1.26, 11.39], [-5.25, 3.8, 11.71], [-7.95, 0.71, 12.18], [-8.95, 2.55, 12.72], [-6.24, 0.01, 13.04], [-7.24, 3.25, 13.58], [-9.93, 1.27, 14.1], [-9.93, 3.81, 14.29], [-7.24, 0.71, 14.82], [-6.24, 2.55, 15.35], [-8.95, 0.01, 15.68], [-7.95, 3.25, 16.21], [-5.26, 1.27, 16.74], [-5.26, 3.81, 16.92], [-7.95, 0.71, 17.45], [-8.95, 2.55, 17.99], [-6.24, 0.01, 18.31], [-7.24, 3.25, 18.85], [-9.93, 1.26, 19.35], [-9.92, 3.81, 19.61], [-7.26, 0.73, 20.12], [-6.28, 2.56, 20.63], [-8.94, -0.02, 20.99], [-7.89, 3.32, 21.6], [-5.24, 1.24, 21.87], [-5.19, 3.81, 22.25], [-7.95, 0.77, 22.87], [-9.03, 2.5, 23.41], [-6.23, 0.05, 23.48], [-7.07, 3.38, 24.16], [-0.67, 1.67, 24.37], [-3.12, 0.89, 38.29], [-1.44, 4.5, 37.94], [-1.44, 1.92, 37.28], [-3.13, 3.46, 36.84], [-1.44, 0.21, 35.78], [-3.13, 1.78, 35.27], [-3.13, 4.3, 34.6], [-1.44, 2.72, 34.03], [-3.13, 0.9, 33.09], [-1.44, 4.4, 32.53], [-1.44, 1.85, 31.84], [-3.13, 3.44, 31.28], [-1.48, 0.17, 30.31], [-3.13, 1.78, 29.69], [-3.17, 4.33, 29.04], [-1.43, 2.71, 28.49], [-3.09, 0.84, 27.35], [-1.39, 4.42, 27.05], [-1.22, 1.94, 26.33], [-3.1, 3.53, 26.0], [-6.5, 0.89, 38.29], [-4.81, 4.5, 37.94], [-4.81, 1.92, 37.28], [-6.5, 3.46, 36.84], [-4.81, 0.21, 35.78], [-6.5, 1.78, 35.27], [-6.5, 4.3, 34.6], [-4.81, 2.72, 34.03], [-6.5, 0.9, 33.09], [-4.81, 4.4, 32.53], [-4.81, 1.85, 31.84], [-6.5, 3.44, 31.28], [-4.79, 0.18, 30.33], [-6.45, 1.78, 29.75], [-6.46, 4.34, 29.11], [-4.82, 2.73, 28.43], [-6.55, 0.99, 27.48], [-5.03, 4.4, 26.88], [-4.77, 1.94, 26.29], [-6.72, 3.23, 25.83], [-9.88, 0.89, 38.29], [-8.19, 4.5, 37.94], [-8.19, 1.92, 37.28], [-9.88, 3.46, 36.84], [-8.19, 0.21, 35.78], [-9.88, 1.78, 35.27], [-9.88, 4.3, 34.6], [-8.19, 2.72, 34.03], [-9.88, 0.9, 33.09], [-8.19, 4.4, 32.53], [-8.19, 1.85, 31.84], [-9.88, 3.44, 31.28], [-8.17, 0.18, 30.31], [-9.91, 1.75, 29.81], [-9.88, 4.3, 29.15], [-8.19, 2.74, 28.62], [-9.88, 0.82, 27.62], [-8.09, 4.46, 27.15], [-8.4, 1.97, 26.48], [-9.74, 3.75, 25.78]], "largest_force_eV_per_A": 0.058}, "notes_on_the_results": {"warnings": ["ZrO₂'s bare levels, and so the dipole, are those of its partly filled plane, and may be far from a real surface's. So may the line-up, where the crystals hardly bond."]}, "run_times": ["structure search with the learned potential PET-MAD and D3 (144 atoms): 308 s on 16 vCPUs (AMD EPYC).", "r²SCAN+rVV10 potentials and edges of a bulk crystal in our DFT code (12 atoms): 8 s on 16 vCPUs (Intel Xeon).", "HSE06 band edges of a bulk crystal in our DFT code (12 atoms): 8 s on 16 vCPUs (AMD EPYC).", "r²SCAN+rVV10 relaxation of a slab in our DFT code, 3 runs (60 to 144 atoms): 62 to 477 s each on 16 vCPUs (AMD EPYC, Intel Xeon).", "r²SCAN+rVV10 single point of a slab in our DFT code, 3 runs (60 to 144 atoms): 50 to 294 s each on 16 vCPUs (AMD EPYC)."]}